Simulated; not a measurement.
{"series": "Adsorption of the compounds MCp2 on bare CoSi₂(111), ending in a Si–Co–Si trilayer", "what_changes": "the central atom M", "about": "These values are gathered from the members' own records, and the series may have further members that aren't given here. A pair of members is compared in the methods that have both. The methods disagree on it if two put it in opposite orders, each by more than any stated margin, and it's otherwise too close to tell if one is within that margin. Signs are counted likewise. A percentage is null where the mean size is within the margin. Agreement between methods doesn't show that they're right.", "quantities": [{"quantity": "adsorption energy, in eV", "methods_and_checks": ["Plane-wave PAW DFT, with one adsorbate in a periodic slab's cell. A learned potential proposed the poses, r²SCAN+rVV10 relaxed the best, and the other functionals took its lowest structure, which they relaxed again on metals and left as it was elsewhere, so another form may be lower in them. Each value is for the lowest structure found in which the adsorbate stays whole, counted from the clean slab and the free adsorbate, and is negative for binding. A member that reacted in every start, or in effect in its lowest structure, is missing. Reactions weren't searched for and no barrier was calculated, so a member with no remark on a lower product may be only metastable too. Members can also differ in their cell, as each one's coverage shows, and unlike surfaces in their slab's thickness and in how fully they're ended."], "members": [{"member": "MgCp2", "note": "0.9 per nm²; Mg bonded to the surface's Co at 2.52 Å, with 4 Mg–C bonds much stretched; its class is unchecked against measurements; its own record has a doubt", "r²SCAN+rVV10": -1.4, "rev-vdW-DF2": -1.13}, {"member": "NiCp2", "note": "0.9 per nm²; Ni bonded to the surface's Si at 2.30 Å, with 4 Ni–C bonds much stretched; its class is unchecked against measurements; its own record has a doubt", "r²SCAN+rVV10": -1.37, "rev-vdW-DF2": -1.43}, {"member": "RuCp2", "note": "0.9 per nm²; no bond to the surface; its class is unchecked against measurements", "r²SCAN+rVV10": -0.64, "rev-vdW-DF2": -0.58, "vdW-DF2": -0.53}], "agreement": {"margin": 0.05, "all methods": {"on_each_member's_sign": {"agree": 3, "disagree": 0}, "on_each_pair's_order": {"agree": 2, "disagree": 0, "too_close_to_tell": 1}}, "rev-vdW-DF2 against r²SCAN+rVV10": {"on_each_member's_sign": {"agree": 3, "disagree": 0}, "on_each_pair's_order": {"agree": 2, "disagree": 0, "too_close_to_tell": 1}, "mean_difference": 0.09, "mean_absolute_difference_as_percent_of_the_mean_size": 11.4, "mean_absolute_difference_in_changes_between_members_as_percent_of_their_mean_size": 43.4}}}]}